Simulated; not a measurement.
{"material": "F-43m GaN(110) on P-4m2 InGaP₂(112) [zincblende (110)]", "family": "junctions of semiconductors and insulators", "design": {"substrate": "InGaP2", "film": "GaN F-43m", "fit": 1}, "method": "One abrupt interface between two stoichiometric slabs in vacuum, at 0 K, with the film strained to the substrate. Indices are on the axes of each space group's standard setting. Each crystal was relaxed beforehand in r²SCAN+rVV10 in VASP. The learned potential PET-MAD ranked its faces and endings, and with D3 chose the arrangement, and but for magnetic metals and some other magnets set the film's thinning and inner displacements and each slab's far face, which DFT holds as they are. r²SCAN+rVV10 in our DFT code (PAW, 480 eV, dipole correction) relaxed up to 6 Å on each side of the interface, and the same atoms of each slab alone, for up to three pairs of endings. The values are those of the pair with the highest work of separation less the cost of its two cuts, which is the potential's less what the bare slabs gain in DFT. Band edges are those of the unstrained bulk crystals in HSE06, plus any spin–orbit shift from r²SCAN in VASP, lined up by the atoms' potentials in each slab's middle, and followed to the interface along any field there.", "check_against_measurements": {"summary": "The valence offsets were compared with published measurements on 103 pairs, whatever face was measured, and the conduction offsets on 40, many of them derived from measured gaps. They were 0.91 and 0.93 eV off (root mean square). Half of the valence offsets were within 0.38 eV, but 19 missed by over 1 eV, and the worst by 3.9 eV. Sorted afterwards, those with a face that is said to be made neutral by a partly filled plane, or with a warning of a field, did no better than predicting no change, and those with a gap of over 6 eV were about 1.2 eV off. The work and the dipole are unchecked. About a fifth of the library was added after this comparison: most of its magnets, ordered alloys and semimetals, every crystal of over 24 atoms, and those with Pr, Nd or a noble gas.", "properties": {"valence offset": {"bar": "missed, with a mean error in a change of 0.92 eV, against a bar of 0.35 and 1.76 for predicting no change", "least_change_taken_as_resolved": "0.95 eV"}, "conduction offset": {"bar": "missed, with a mean error in a change of 0.70 eV, against a bar of 0.35 and 1.42 for predicting no change", "least_change_taken_as_resolved": "0.95 eV"}}}, "known_limit": "Our DFT code often warns that a k-mesh, which is shifted off Γ, lacks the crystal's symmetry. For 107 bulk crystals with that warning, the HSE06 gaps were within 0.1 eV of VASP's. Its effect on the slabs is untested.", "warnings": ["InGaP₂ is a small ordered cell, which stands for a crystal whose mixed atoms are usually disordered. Its gap and band edges may differ from a random one's by a few tenths of an eV.", "Nothing tests how far the two crystals would react in time, or whether this interface could be grown. Other faces, endings or oxygen contents can give very different values."], "substrate": {"formula": "InGaP2", "space_group": "P-4m2", "lattice_lengths_A": [3.985, 3.985, 5.709], "face": "(112)", "cells_in_the_ending": 1, "outer_planes_before_relaxing": "InGaP₂, InGaP₂ at 2.1 Å", "on_the_relaxed_bare_face": "each element's outermost atom lies at a depth of 0.0 Å for P, 0.7 Å for In and 0.8 Å for Ga", "hse06_gap_eV": 1.78, "r2scan_rvv10_gap_without_spin_orbit_coupling_eV": 1.39, "spin_orbit_coupling_included": true, "bare_ionisation_energy_eV": 5.57, "bare_electron_affinity_eV": 3.79}, "film": {"formula": "GaN", "space_group": "F-43m", "lattice_lengths_A": [4.497, 4.497, 4.497], "face": "(110)", "cells_in_the_ending": 1, "outer_planes_before_relaxing": "GaN, GaN at 1.6 Å", "on_the_relaxed_bare_face": "each element's outermost atom lies at a depth of 0.0 Å for N and 0.2 Å for Ga", "note": "The lattice lengths are the unstrained crystal's, and the bare levels the strained film's.", "hse06_gap_eV": 3.0, "r2scan_rvv10_gap_without_spin_orbit_coupling_eV": 2.14, "spin_orbit_coupling_included": true, "bare_ionisation_energy_eV": 6.69, "bare_electron_affinity_eV": 3.69}, "fit": "3 cells of GaN(110) on 1 of InGaP₂(112), with [1-1-2] along [1-10], in 45.2 Å² and 116 atoms; the film is strained by +3.0% and +2.3% in the plane and −1.1% along its normal", "values": {"valence_offset_eV": -1.52, "conduction_offset_eV": -0.3, "work_of_separation_J_per_m2": 1.49, "shortest_distance_across_A": 1.78, "interface_dipole_eV": -0.4, "alignment": "staggered (type II), with the lower conduction edge in GaN and the higher valence edge in InGaP₂"}, "standard_errors": {}, "definitions": {"valence_offset_eV": "The film's valence edge less the substrate's.", "conduction_offset_eV": "The film's conduction edge less the substrate's.", "work_of_separation_J_per_m2": "The energy to part the interface into two relaxed slabs, with the film still strained.", "shortest_distance_across_A": "The shortest distance between an atom of the substrate and one of the film.", "interface_dipole_eV": "How far joining raises the film's levels against the substrate's, from where a common vacuum level puts them."}, "search": ["the learned potential PET-MAD, with D3's dispersion, relaxed 32 placings, and has a work of separation of 1.44 J/m² for this one", "InGaP₂ ends, before relaxing and in one cell of its face, in InGaP₂, InGaP₂ at 2.1 Å", "GaN ends, before relaxing and in one cell of its face, in GaN, GaN at 1.6 Å", "InGaP₂'s indices are on its ordered cell's axes, and its (112) is the (110) face of its parent zincblende"], "other_endings": [], "bonding": "shortest distance across 1.78 Å (N–P, the film's atom first); contacts within 1.17 times their covalent radii and 0.7 Å of both atoms' shortest: N–P 2.2 per nm² at 1.78 Å, N–Ga 2.2 per nm² at 1.94 Å, N–In 2.2 per nm² at 2.31 Å, Ga–P 2.2 per nm² at 2.33 Å, Ga–In 2.2 per nm² at 2.64 Å", "structure": {"cell_A": [[5.635, 0.0, 0.0], [0.0, 8.022, 0.0], [0.0, 0.0, 53.76]], "symbols": "P In Ga P P In Ga P P In Ga P P In Ga P P In Ga P P In Ga P P In Ga P P In Ga P P In Ga P P In Ga P P In Ga P Ga N Ga N Ga N Ga N Ga N Ga N Ga N Ga N Ga N Ga N Ga N Ga N Ga N Ga N Ga N Ga N Ga N Ga N Ga N Ga N Ga N Ga N Ga N Ga N Ga N Ga N Ga N Ga N Ga N Ga N Ga N Ga N Ga N Ga N Ga N Ga N", "substrate_atoms": 44, "positions_from_the_learned_potential_A": [[4.18, 1.66, 7.23], [5.26, 3.82, 7.89], [5.23, 7.75, 7.96], [3.95, 5.89, 7.39], [1.4, 7.71, 9.45], [2.82, 1.78, 9.41], [2.81, 5.79, 9.48], [1.41, 3.87, 9.63], [4.22, 5.73, 11.43], [5.62, 7.84, 11.55], [5.62, 3.8, 11.55], [4.18, 1.89, 11.58], [1.41, 3.74, 13.44], [2.82, 5.83, 13.53], [2.82, 1.82, 13.53], [1.41, 7.92, 13.61], [4.23, 1.76, 15.45], [-0.0, 3.85, 15.53], [-0.0, 7.86, 15.53], [4.23, 5.95, 15.62], [1.41, 7.8, 17.46], [2.82, 1.87, 17.54], [2.82, 5.89, 17.54], [1.41, 3.97, 17.62], [4.23, 5.83, 19.46], [-0.0, 7.92, 19.55], [-0.0, 3.91, 19.55], [4.23, 1.99, 19.63], [1.41, 3.85, 21.47], [2.82, 5.94, 21.55], [2.82, 1.93, 21.55], [1.41, 0.01, 21.64], [4.23, 1.9, 23.5], [0.08, 3.95, 23.6], [5.58, 7.96, 23.53], [4.25, 5.99, 23.59], [1.47, 7.89, 25.31], [2.76, 1.99, 25.57], [2.82, 6.01, 25.47], [1.33, 4.1, 25.8], [4.35, 6.24, 27.27], [0.74, 7.78, 27.69], [5.12, 4.08, 27.59], [3.28, 2.5, 28.03], [2.7, 2.04, 46.32], [1.06, 1.2, 46.53], [0.05, 1.92, 45.04], [3.85, 1.22, 45.0], [2.88, 1.91, 43.4], [2.89, 3.9, 43.42], [0.07, 1.9, 41.85], [3.84, 1.22, 41.85], [2.89, 1.9, 40.28], [2.9, 3.89, 40.28], [3.82, 7.25, 38.71], [3.84, 1.22, 38.71], [2.89, 1.9, 37.14], [1.02, 1.22, 37.14], [0.07, 1.9, 35.56], [3.84, 1.22, 35.56], [2.89, 1.9, 34.01], [2.91, 3.89, 34.0], [0.07, 1.91, 32.45], [3.85, 1.21, 32.44], [2.87, 1.92, 30.92], [2.95, 3.9, 30.9], [0.18, 1.78, 29.3], [3.8, 1.36, 29.27], [0.82, 7.39, 46.32], [4.82, 6.55, 46.53], [3.81, 7.27, 45.04], [1.97, 6.56, 45.0], [1.0, 7.26, 43.4], [1.01, 1.23, 43.42], [3.82, 7.25, 41.85], [1.96, 6.57, 41.85], [1.01, 7.25, 40.28], [1.02, 1.22, 40.28], [1.95, 4.58, 38.71], [1.96, 6.57, 38.71], [1.01, 7.25, 37.14], [4.78, 6.57, 37.14], [3.82, 7.25, 35.56], [1.96, 6.57, 35.56], [1.0, 7.26, 34.01], [1.03, 1.22, 34.01], [3.8, 7.25, 32.43], [1.94, 6.56, 32.44], [0.96, 7.22, 30.88], [1.05, 1.18, 30.93], [3.64, 7.22, 29.27], [1.84, 6.5, 29.28], [4.58, 4.72, 46.32], [2.94, 3.87, 46.53], [1.93, 4.59, 45.04], [0.09, 3.89, 45.0], [4.76, 4.58, 43.4], [4.77, 6.58, 43.42], [1.95, 4.58, 41.85], [0.08, 3.89, 41.85], [4.76, 4.58, 40.28], [4.78, 6.57, 40.28], [0.07, 1.9, 38.71], [0.08, 3.89, 38.71], [4.76, 4.58, 37.14], [2.9, 3.89, 37.14], [1.95, 4.58, 35.56], [0.08, 3.89, 35.56], [4.77, 4.58, 34.0], [4.77, 6.57, 33.98], [1.96, 4.59, 32.46], [0.1, 3.9, 32.42], [4.8, 4.57, 30.84], [4.72, 6.59, 30.81], [2.0, 4.51, 29.33], [0.22, 3.77, 29.35]], "relaxed_positions_A": [[4.18, 1.66, 7.23], [5.26, 3.82, 7.89], [5.23, 7.75, 7.96], [3.95, 5.89, 7.39], [1.4, 7.71, 9.45], [2.82, 1.78, 9.41], [2.81, 5.79, 9.48], [1.41, 3.87, 9.63], [4.22, 5.73, 11.43], [5.62, 7.84, 11.55], [5.62, 3.8, 11.55], [4.18, 1.89, 11.58], [1.41, 3.74, 13.44], [2.82, 5.83, 13.53], [2.82, 1.82, 13.53], [1.41, 7.92, 13.61], [4.23, 1.76, 15.45], [0.0, 3.85, 15.53], [0.0, 7.86, 15.53], [4.23, 5.95, 15.62], [1.41, 7.8, 17.46], [2.82, 1.87, 17.54], [2.82, 5.89, 17.54], [1.41, 3.97, 17.62], [4.23, 5.83, 19.46], [0.0, 7.92, 19.55], [0.0, 3.91, 19.55], [4.23, 1.99, 19.63], [1.41, 3.85, 21.47], [2.82, 5.94, 21.55], [2.82, 1.93, 21.55], [1.41, 0.01, 21.64], [4.24, 1.9, 23.5], [0.09, 3.94, 23.61], [5.57, 7.96, 23.53], [4.26, 5.99, 23.59], [1.48, 7.89, 25.31], [2.75, 1.99, 25.55], [2.83, 6.01, 25.47], [1.34, 4.11, 25.81], [4.35, 6.25, 27.28], [0.75, 7.78, 27.7], [5.11, 4.07, 27.59], [3.26, 2.48, 28.02], [2.69, 2.04, 46.33], [1.05, 1.2, 46.54], [0.05, 1.92, 45.05], [3.85, 1.22, 45.01], [2.87, 1.91, 43.4], [2.89, 3.9, 43.43], [0.06, 1.91, 41.86], [3.84, 1.22, 41.86], [2.88, 1.91, 40.29], [2.9, 3.9, 40.29], [3.82, 7.25, 38.72], [3.84, 1.22, 38.72], [2.88, 1.91, 37.15], [1.02, 1.22, 37.15], [0.06, 1.91, 35.57], [3.84, 1.22, 35.57], [2.88, 1.9, 34.02], [2.9, 3.89, 34.01], [0.07, 1.91, 32.46], [3.85, 1.22, 32.45], [2.87, 1.93, 30.93], [2.95, 3.91, 30.91], [0.18, 1.77, 29.3], [3.8, 1.35, 29.28], [0.82, 7.39, 46.33], [4.81, 6.55, 46.54], [3.8, 7.27, 45.05], [1.97, 6.56, 45.01], [0.99, 7.26, 43.4], [1.01, 1.23, 43.43], [3.82, 7.25, 41.86], [1.96, 6.57, 41.86], [1.0, 7.25, 40.29], [1.02, 1.22, 40.29], [1.94, 4.58, 38.72], [1.96, 6.57, 38.72], [1.0, 7.25, 37.15], [4.77, 6.57, 37.15], [3.82, 7.25, 35.57], [1.96, 6.57, 35.57], [0.99, 7.26, 34.01], [1.02, 1.22, 34.02], [3.8, 7.25, 32.43], [1.94, 6.56, 32.45], [0.95, 7.22, 30.88], [1.05, 1.18, 30.95], [3.64, 7.23, 29.26], [1.84, 6.51, 29.3], [4.57, 4.72, 46.33], [2.93, 3.87, 46.54], [1.92, 4.59, 45.05], [0.09, 3.89, 45.01], [4.75, 4.59, 43.4], [4.77, 6.58, 43.43], [1.94, 4.58, 41.86], [0.08, 3.9, 41.86], [4.76, 4.58, 40.29], [4.77, 6.57, 40.29], [0.06, 1.91, 38.72], [0.08, 3.9, 38.72], [4.76, 4.58, 37.15], [2.9, 3.9, 37.15], [1.94, 4.58, 35.57], [0.08, 3.9, 35.57], [4.76, 4.58, 34.0], [4.77, 6.57, 33.99], [1.95, 4.59, 32.46], [0.09, 3.91, 32.43], [4.79, 4.57, 30.83], [4.71, 6.59, 30.82], [1.99, 4.51, 29.32], [0.22, 3.77, 29.36]], "largest_force_eV_per_A": 0.053}, "run_times": ["structure search with the learned potential PET-MAD and D3 (116 atoms): 374 s on 16 vCPUs (AMD EPYC).", "r²SCAN+rVV10 potentials and edges of a bulk crystal in our DFT code, 2 runs (2 to 4 atoms): 5 to 6 s each on 16 vCPUs (AMD EPYC).", "HSE06 band edges of a bulk crystal in our DFT code, 2 runs (2 to 4 atoms): 4 to 8 s each on 16 vCPUs (AMD EPYC).", "r²SCAN+rVV10 relaxation of a slab in our DFT code, 3 runs (44 to 116 atoms): 39 to 215 s each on 16 vCPUs (AMD EPYC).", "r²SCAN+rVV10 single point of a slab in our DFT code, 3 runs (44 to 116 atoms): 41 to 126 s each on 16 vCPUs (AMD EPYC, Intel Xeon)."]}